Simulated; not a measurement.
{"series": "Thermal ALD on Pt(111) with SiH(CH3)3", "what_changes": "the metal's precursor", "about": "These values are gathered from the members' own records, and the series may have further members that aren't given here. A pair of members is compared in the methods that have both. The methods disagree on it if two put it in opposite orders, each by more than any stated margin, and it's otherwise too close to tell if one is within that margin. Signs are counted likewise. A percentage is null where the mean size is within the margin. Agreement between methods doesn't show that they're right.", "quantities": [{"quantity": "the width of the film's window of self-limited growth up to 400 °C, in K (25 for each temperature in it)", "methods_and_checks": ["Our own mean-field simulations of thermal ALD on one face of the film, every 25 °C from 50 to 650 °C, with rate constants from plane-wave DFT: rev-vdW-DF2's structures and vibrations, and each functional's single points. Doses are 10 Pa of the precursor for 2 s and 100 Pa of each co-reactant for 10 s. optB88-vdW is close kin to rev-vdW-DF2, and RPBE has no dispersion, which can give a molecule a false barrier to landing. The model has only the film's own surface and buries free carbon only where a quantity says so, so it can miss the decomposition that ends a real window. It assumes that by-products never return, so that an uphill cycle can run, that a dose of Si or B limits itself, and that just one layer of a compound film can react in a cycle, and mixes freely. It also assumes that H and a co-reactant's own species don't crowd the precursor's, though in DFT's layers they do. Many windows rest on that, so a note gives rev-vdW-DF2's value with shared crowding where it differs. Each cycle has its own list of steps, whose choice can change a carbon-bearing precursor's growth hundreds of times, and decide whether there is any. A full layer can jam, since a step's products need their whole size in it, which can give a false lack of growth. Growth can be very sensitive to those sizes: making one residue 7% smaller cut one cycle's a hundredfold, and giving fragments that differ only in H their own sizes, in place of one, moved some onsets by over 200 K, in several functionals alike. Growth counts as the film's where it's near its composition, the precursor doesn't go on depositing with its residues, and no one foreign solid stays favoured, with over one atom a nm² of its foreign elements on the face, through all the doses (in unlimited growth, the precursor's) of the last cycle, or of most of the last ones where they swing. One usually is after some dose, so a real film may be impure. Growth doesn't count as self-limited where a longer dose of the precursor, or of a co-reactant with Al or Zn, was found to raise the deposit steeply, to several layers. All four functionals put every checked deposition from a halide, a carbonyl or RuO4 too far uphill, by about half of its enthalpy's mean size, so a lack of growth, or etching, may be false even where they agree. This model missed our pass mark against published processes (70% of each outcome right, and temperatures within 50 K, better than guessing their median and 75% in order). So did an earlier version, whose cases guided its changes. It ran at its own doses, on flat faces, and is fitted to no case, but wasn't built blind to any. Growth counted, self-limited or not, at any temperature that the paper tried, unless one foreign solid stayed favoured. The figures are rev-vdW-DF2's. Its new cases are too few for a pass. Of 6 processes that grew the metal, it grew it in 3, but all of those are just old cases with one more dose. In 6 that grew an oxide or a nitride, it grew no metal, but nothing else either. For 7 precursors, its temperatures of decomposition were a mean 219 K from the published ones (42% of the absolute temperature; +162 K with its sign), or 120 K (23%; +40 K) if their carbon can become graphite, against 85 K for guessing their median. Many of the published ones are only upper bounds, and one is disputed. On the old cases, which are no test of the changes, it grew the metal in 19 of the 24 that did (RPBE in 4, and rev-vdW-DF2 in 2 if every adsorbate crowds every other), and wrongly in 3 of the 11 that didn't. It was off by 78 K (16%; +58 K) in 18 lowest reported temperatures of growth, against 47 K for guessing, and by 267 K (50%; +255 K) in 8 of decomposition, or 126 K (24%; +37 K) with graphite, against 86 K. Temperatures outside 50 to 650 °C count as those ends, and without graphite 9 of the 15 precursors didn't decompose below 650 °C. Most of the processes that grew the metal burn the ligands of Ru, Rh or Ir, and none confirms the model's growth from a chloride, or of a silicide or an aluminide. The model also missed our pass mark on published processes for Co, Cu, Ni, Pt, W and four nitrides, with no silicide or aluminide among them. They were listed beforehand, but the model was then changed after runs on closely related cycles, and a few weren't calculated. In rev-vdW-DF2 it grew the metal in 13 of 15 that did (7 if every adsorbate crowds every other, and 4 in RPBE), though two of those were only a Cu precursor's own decomposition. The count stayed at 13 until more of nitrogen's steps were added, which made it 14, but that came after these results had been seen, so the gain is no test. It grew the metal in just 2 of 12 more that had been set aside as poorer tests. It grew a conducting nitride in 2 of 10 that did, and only from 450 °C. Of 28 that gave an oxide, another nitride or nothing, it wrongly grew the conductor in 11 (4 with that crowding), and nothing in 14. With O₂ or O₃ as the only co-reactant, all 12 processes of Co, Cu, Ni and W really gave oxides, but it gave the metal in 7. It was off by a mean 122 K (23% of the absolute temperature; +89 K with its sign) in 11 lowest reported temperatures of growth, most of all on the nitrides, against 79 K for guessing their median. In 11 temperatures of decomposition, many only bounds and none on Cu or Ni, it was off by 264 K (51%; +264 K), or 135 K (26%; +84 K) with graphite, against 66 K. Those figures count as 650 °C the 2 that didn't grow below that, and the 7 that didn't decompose (1 with graphite)."], "members": [{"member": "Pt(acac)2", "note": "The precursor's carbon has no sink in the model's main runs, so any that stays shuts the face, and limits the growth by assumption. A lack of deposition by the precursor alone, or a window's upper end, is therefore no sign that it's stable. In the other limit, if its carbon can also become graphite with no barrier, which may be too easy, the precursor alone first goes on depositing at 175 °C in rev-vdW-DF2. Only bare C atoms and chains become graphite, so any other fragments can jam the face, and delay that by over 100 K. Near or below the simulated amounts of Si*, DFT's layers rebuild the face or react, so their saturation is unsure, and a real face may go on reacting.", "rev-vdW-DF2": 0.0, "r²SCAN+rVV10": 0.0, "optB88-vdW": 0.0, "RPBE": 0.0}, {"member": "PtF6", "note": "PtF4 or PtF5 leaves as fast as its vapour pressure in the model allows at 50 to 100 °C in rev-vdW-DF2; 175 to 225 °C in r²SCAN+rVV10; 125 to 175 °C in optB88-vdW. That rate is an upper bound, and the pressure can be several powers of ten off, so any etching, onset or end of growth there is unsure. At 50 °C in rev-vdW-DF2 the cycles don't settle, but swing, and their mean is given. Such swings need the model's uniform layer, and may not be real. Up to 400 °C the film is etched as PtF4 in only some functionals (125 to 400 °C in RPBE), so that may be their error. At 125 °C that gas's vapour pressure is about 1e-2 Pa in rev-vdW-DF2, 1e-8 Pa in r²SCAN+rVV10, 1e-5 Pa in optB88-vdW and 1e12 Pa in RPBE.", "rev-vdW-DF2": 0.0, "r²SCAN+rVV10": 0.0, "optB88-vdW": 0.0, "RPBE": 0.0}], "agreement": {"margin": 25.0, "all methods but RPBE": {"on_each_member's_sign": {"agree": 0, "disagree": 0, "too_close_to_tell": 2}, "on_each_pair's_order": {"agree": 0, "disagree": 0, "too_close_to_tell": 1}}, "all methods": {"on_each_member's_sign": {"agree": 0, "disagree": 0, "too_close_to_tell": 2}, "on_each_pair's_order": {"agree": 0, "disagree": 0, "too_close_to_tell": 1}}, "r²SCAN+rVV10 against rev-vdW-DF2": {"on_each_member's_sign": {"agree": 0, "disagree": 0, "too_close_to_tell": 2}, "on_each_pair's_order": {"agree": 0, "disagree": 0, "too_close_to_tell": 1}, "mean_difference": 0.0, "mean_absolute_difference_as_percent_of_the_mean_size": null, "mean_absolute_difference_in_changes_between_members_as_percent_of_their_mean_size": null}, "optB88-vdW against rev-vdW-DF2": {"on_each_member's_sign": {"agree": 0, "disagree": 0, "too_close_to_tell": 2}, "on_each_pair's_order": {"agree": 0, "disagree": 0, "too_close_to_tell": 1}, "mean_difference": 0.0, "mean_absolute_difference_as_percent_of_the_mean_size": null, "mean_absolute_difference_in_changes_between_members_as_percent_of_their_mean_size": null}, "RPBE against rev-vdW-DF2": {"on_each_member's_sign": {"agree": 0, "disagree": 0, "too_close_to_tell": 2}, "on_each_pair's_order": {"agree": 0, "disagree": 0, "too_close_to_tell": 1}, "mean_difference": 0.0, "mean_absolute_difference_as_percent_of_the_mean_size": null, "mean_absolute_difference_in_changes_between_members_as_percent_of_their_mean_size": null}}}]}